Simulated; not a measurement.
{"series": "Guests in Nb₂N, between the sites", "what_changes": "the guest", "about": "These values are gathered from the members' own records, and the series may have further members that aren't given here. A pair of members is compared in the methods that have both. The methods disagree on it if two put it in opposite orders, each by more than any stated margin, and it's otherwise too close to tell if one is within that margin. Signs are counted likewise. A percentage is null where the mean size is within the margin. Agreement between methods doesn't show that they're right.", "quantities": [{"quantity": "the solution energy from the guest's element, in eV", "methods_and_checks": ["Calculated in the DFT code at 0 K, at r²SCAN's structures, which began from a learned potential's search. The other methods are single points. These solution energies haven't been checked against measurements."], "members": [{"member": "Li", "r²SCAN": 3.71, "PBEsol": 3.65, "RPBE": 3.66, "optB86b-vdW": 3.57}, {"member": "Be", "r²SCAN": 1.98, "PBEsol": 2.04, "RPBE": 1.94, "optB86b-vdW": 1.96}, {"member": "Na", "r²SCAN": 7.65, "PBEsol": 7.79, "RPBE": 7.8, "optB86b-vdW": 7.5}, {"member": "Mg", "r²SCAN": 6.59, "PBEsol": 6.78, "RPBE": 6.57, "optB86b-vdW": 6.57}, {"member": "Al", "note": "In its lowest form the guest has taken a host atom's site, and pushed that atom out.", "r²SCAN": 4.96, "PBEsol": 5.17, "RPBE": 4.93, "optB86b-vdW": 4.94}, {"member": "Si", "note": "In its lowest form the guest has taken a host atom's site, and pushed that atom out.", "r²SCAN": 3.01, "PBEsol": 3.07, "RPBE": 2.99, "optB86b-vdW": 3.05}, {"member": "Ti", "r²SCAN": 5.89, "PBEsol": 5.96, "RPBE": 5.91, "optB86b-vdW": 5.76}, {"member": "V", "note": "In its lowest form the guest has taken a host atom's site, and pushed that atom out.", "r²SCAN": 5.65, "PBEsol": 5.74, "RPBE": 5.64, "optB86b-vdW": 5.56}, {"member": "Cr", "note": "In its lowest form the guest has taken a host atom's site, and pushed that atom out.", "r²SCAN": 5.46, "PBEsol": 5.35, "RPBE": 5.2, "optB86b-vdW": 5.14}, {"member": "Mn", "note": "In its lowest form the guest has taken a host atom's site, and pushed that atom out.", "r²SCAN": 4.82, "PBEsol": 4.53, "RPBE": 4.45, "optB86b-vdW": 4.34}, {"member": "Co", "r²SCAN": 3.51, "PBEsol": 3.3, "RPBE": 3.39, "optB86b-vdW": 3.17}, {"member": "Ni", "r²SCAN": 3.07, "PBEsol": 3.11, "RPBE": 3.15, "optB86b-vdW": 2.96}, {"member": "Cu", "r²SCAN": 4.05, "PBEsol": 4.1, "RPBE": 4.14, "optB86b-vdW": 3.95}, {"member": "Zn", "note": "In its lowest form the guest has taken a host atom's site, and pushed that atom out.", "r²SCAN": 4.56, "PBEsol": 4.69, "RPBE": 4.68, "optB86b-vdW": 4.57}, {"member": "Ga", "note": "In its lowest form the guest has taken a host atom's site, and pushed that atom out.", "r²SCAN": 4.32, "PBEsol": 4.46, "RPBE": 4.46, "optB86b-vdW": 4.37}, {"member": "Ge", "note": "In its lowest form the guest has taken a host atom's site, and pushed that atom out. Its own record lists a doubt.", "r²SCAN": 4.06, "PBEsol": 4.12, "RPBE": 4.15, "optB86b-vdW": 4.05}, {"member": "Mo", "note": "A structure with a host atom further away lies about 0.7 eV lower, and isn't counted. Its own record lists a doubt.", "r²SCAN": 6.65, "PBEsol": 6.72, "RPBE": 6.48, "optB86b-vdW": 6.52}, {"member": "Ru", "note": "A structure with a host atom further away lies about 1.4 eV lower, and isn't counted. Its own record lists a doubt.", "r²SCAN": 5.89, "PBEsol": 6.07, "RPBE": 5.78, "optB86b-vdW": 5.84}, {"member": "Rh", "note": "A structure with a host atom further away lies about 1.0 eV lower, and isn't counted. Its own record lists a doubt.", "r²SCAN": 5.13, "PBEsol": 5.37, "RPBE": 5.14, "optB86b-vdW": 5.13}, {"member": "Pd", "note": "A structure with a host atom further away lies about 0.6 eV lower, and isn't counted. Its own record lists a doubt.", "r²SCAN": 5.32, "PBEsol": 5.46, "RPBE": 5.36, "optB86b-vdW": 5.23}, {"member": "Ag", "r²SCAN": 6.68, "PBEsol": 6.73, "RPBE": 6.62, "optB86b-vdW": 6.58}, {"member": "Cd", "r²SCAN": 7.32, "PBEsol": 7.42, "RPBE": 7.36, "optB86b-vdW": 7.25}, {"member": "In", "note": "In its lowest form the guest has taken a host atom's site, and pushed that atom out. A structure with a host atom further away lies about 1.2 eV lower, and isn't counted. Its own record lists a doubt.", "r²SCAN": 8.5, "PBEsol": 8.64, "RPBE": 8.58, "optB86b-vdW": 8.49}, {"member": "Sn", "note": "In its lowest form the guest has taken a host atom's site, and pushed that atom out. A structure with a host atom further away lies about 1.2 eV lower, and isn't counted. Its own record lists a doubt.", "r²SCAN": 8.23, "PBEsol": 8.47, "RPBE": 8.21, "optB86b-vdW": 8.25}, {"member": "Sb", "note": "In its lowest form the guest has taken a host atom's site, and pushed that atom out. A structure with a host atom further away lies about 0.9 eV lower, and isn't counted. Its own record lists a doubt.", "r²SCAN": 7.94, "PBEsol": 8.13, "RPBE": 7.9, "optB86b-vdW": 7.94}, {"member": "Ta", "note": "In its lowest form the guest has taken a host atom's site, and pushed that atom out. A structure with a host atom further away lies about 0.2 eV lower, and isn't counted. Its own record lists a doubt.", "r²SCAN": 7.85, "PBEsol": 7.83, "RPBE": 7.67, "optB86b-vdW": 7.61}, {"member": "W", "r²SCAN": 6.6, "PBEsol": 6.69, "RPBE": 6.46, "optB86b-vdW": 6.46}, {"member": "Re", "r²SCAN": 5.67, "PBEsol": 5.93, "RPBE": 5.63, "optB86b-vdW": 5.68}, {"member": "Os", "r²SCAN": 5.13, "PBEsol": 5.46, "RPBE": 5.1, "optB86b-vdW": 5.19}, {"member": "Ir", "note": "A structure with a host atom further away lies about 1.5 eV lower, and isn't counted. Its own record lists a doubt.", "r²SCAN": 5.86, "PBEsol": 6.08, "RPBE": 5.74, "optB86b-vdW": 5.81}, {"member": "Pt", "note": "A structure with a host atom further away lies about 1.2 eV lower, and isn't counted. Its own record lists a doubt.", "r²SCAN": 5.5, "PBEsol": 5.71, "RPBE": 5.43, "optB86b-vdW": 5.47}, {"member": "Au", "note": "A structure with a host atom further away lies about 0.6 eV lower, and isn't counted. Its own record lists a doubt.", "r²SCAN": 6.5, "PBEsol": 6.65, "RPBE": 6.46, "optB86b-vdW": 6.44}], "agreement": {"margin": 0.05, "PBEsol against r²SCAN": {"on_each_member's_sign": {"agree": 32, "disagree": 0}, "on_each_pair's_order": {"agree": 473, "disagree": 4, "too_close_to_tell": 19}, "mean_difference": 0.0988, "mean_absolute_difference_as_percent_of_the_mean_size": 2.5, "mean_absolute_difference_in_changes_between_members_as_percent_of_their_mean_size": 7.6}, "RPBE against r²SCAN": {"on_each_member's_sign": {"agree": 32, "disagree": 0}, "on_each_pair's_order": {"agree": 478, "disagree": 4, "too_close_to_tell": 14}, "mean_difference": -0.0337, "mean_absolute_difference_as_percent_of_the_mean_size": 1.6, "mean_absolute_difference_in_changes_between_members_as_percent_of_their_mean_size": 6.7}, "optB86b-vdW against r²SCAN": {"on_each_member's_sign": {"agree": 32, "disagree": 0}, "on_each_pair's_order": {"agree": 476, "disagree": 3, "too_close_to_tell": 17}, "mean_difference": -0.0847, "mean_absolute_difference_as_percent_of_the_mean_size": 1.7, "mean_absolute_difference_in_changes_between_members_as_percent_of_their_mean_size": 6.6}}}, {"quantity": "the migration barrier as an interstitial, along the easiest direction, in eV", "methods_and_checks": ["Calculated in the DFT code at 0 K, at r²SCAN's structures, which began from a learned potential's search. The other methods are single points. Interstitials' barriers in compounds haven't been checked against measurements."], "members": [{"member": "Li", "r²SCAN": 1.36, "PBEsol": 1.36, "RPBE": 1.31, "optB86b-vdW": 1.36}, {"member": "Be", "r²SCAN": 2.11, "PBEsol": 2.05, "RPBE": 2.02, "optB86b-vdW": 1.98}, {"member": "Na", "r²SCAN": 0.51, "PBEsol": 0.55, "RPBE": 0.5, "optB86b-vdW": 0.6}, {"member": "Mg", "r²SCAN": 1.46, "PBEsol": 1.19, "RPBE": 1.28, "optB86b-vdW": 1.19}, {"member": "Al", "note": "In its lowest form the guest has taken a host atom's site, and pushed that atom out.", "r²SCAN": 1.86, "PBEsol": 1.59, "RPBE": 1.66, "optB86b-vdW": 1.6}, {"member": "Si", "note": "In its lowest form the guest has taken a host atom's site, and pushed that atom out.", "r²SCAN": 2.58, "PBEsol": 2.36, "RPBE": 2.38, "optB86b-vdW": 2.3}, {"member": "Ti", "r²SCAN": 0.72, "PBEsol": 0.63, "RPBE": 0.63, "optB86b-vdW": 0.64}, {"member": "V", "note": "In its lowest form the guest has taken a host atom's site, and pushed that atom out.", "r²SCAN": 0.49, "PBEsol": 0.41, "RPBE": 0.4, "optB86b-vdW": 0.41}, {"member": "Cr", "note": "In its lowest form the guest has taken a host atom's site, and pushed that atom out.", "r²SCAN": 0.94, "PBEsol": 0.74, "RPBE": 0.82, "optB86b-vdW": 0.77}, {"member": "Mn", "note": "In its lowest form the guest has taken a host atom's site, and pushed that atom out.", "r²SCAN": 0.88, "PBEsol": 0.71, "RPBE": 0.79, "optB86b-vdW": 0.72}, {"member": "Co", "note": "Its own record lists a doubt.", "r²SCAN": 1.36, "PBEsol": 1.37, "RPBE": 1.3, "optB86b-vdW": 1.35}, {"member": "Ni", "r²SCAN": 1.58, "PBEsol": 1.52, "RPBE": 1.44, "optB86b-vdW": 1.5}, {"member": "Cu", "r²SCAN": 1.44, "PBEsol": 1.4, "RPBE": 1.3, "optB86b-vdW": 1.38}, {"member": "Zn", "note": "In its lowest form the guest has taken a host atom's site, and pushed that atom out.", "r²SCAN": 1.51, "PBEsol": 1.36, "RPBE": 1.38, "optB86b-vdW": 1.32}, {"member": "Ga", "note": "In its lowest form the guest has taken a host atom's site, and pushed that atom out.", "r²SCAN": 1.84, "PBEsol": 1.64, "RPBE": 1.66, "optB86b-vdW": 1.6}, {"member": "Ge", "note": "In its lowest form the guest has taken a host atom's site, and pushed that atom out. Its own record lists a doubt.", "r²SCAN": 2.06, "PBEsol": 1.88, "RPBE": 1.88, "optB86b-vdW": 1.82}, {"member": "Mo", "note": "A structure with a host atom further away lies about 0.7 eV lower, and isn't counted. Its own record lists a doubt.", "r²SCAN": 1.33, "PBEsol": 1.28, "RPBE": 1.24, "optB86b-vdW": 1.24}, {"member": "Ru", "note": "A structure with a host atom further away lies about 1.4 eV lower, and isn't counted. Its own record lists a doubt.", "r²SCAN": 0.47, "PBEsol": 0.43, "RPBE": 0.48, "optB86b-vdW": 0.42}, {"member": "Rh", "note": "A structure with a host atom further away lies about 1.0 eV lower, and isn't counted. Its own record lists a doubt.", "r²SCAN": 0.76, "PBEsol": 0.65, "RPBE": 0.67, "optB86b-vdW": 0.66}, {"member": "Pd", "note": "A structure with a host atom further away lies about 0.6 eV lower, and isn't counted. Its own record lists a doubt.", "r²SCAN": 1.01, "PBEsol": 0.9, "RPBE": 0.87, "optB86b-vdW": 0.92}, {"member": "Ag", "r²SCAN": 1.39, "PBEsol": 1.24, "RPBE": 1.31, "optB86b-vdW": 1.2}, {"member": "Cd", "r²SCAN": 1.62, "PBEsol": 1.39, "RPBE": 1.48, "optB86b-vdW": 1.36}, {"member": "In", "note": "In its lowest form the guest has taken a host atom's site, and pushed that atom out. A structure with a host atom further away lies about 1.2 eV lower, and isn't counted. Its own record lists a doubt.", "r²SCAN": 0.77, "PBEsol": 0.53, "RPBE": 0.63, "optB86b-vdW": 0.5}, {"member": "Sn", "note": "In its lowest form the guest has taken a host atom's site, and pushed that atom out. A structure with a host atom further away lies about 1.2 eV lower, and isn't counted. Its own record lists a doubt.", "r²SCAN": 0.96, "PBEsol": 0.61, "RPBE": 0.78, "optB86b-vdW": 0.63}, {"member": "Sb", "note": "In its lowest form the guest has taken a host atom's site, and pushed that atom out. A structure with a host atom further away lies about 0.9 eV lower, and isn't counted. Its own record lists a doubt.", "r²SCAN": 0.99, "PBEsol": 0.66, "RPBE": 0.81, "optB86b-vdW": 0.68}, {"member": "Ta", "note": "In its lowest form the guest has taken a host atom's site, and pushed that atom out. A structure with a host atom further away lies about 0.2 eV lower, and isn't counted. Its own record lists a doubt.", "r²SCAN": 0.73, "PBEsol": 0.77, "RPBE": 0.69, "optB86b-vdW": 0.74}, {"member": "W", "note": "Its own record lists a doubt.", "r²SCAN": 2.26, "PBEsol": 2.13, "RPBE": 2.1, "optB86b-vdW": 2.1}, {"member": "Re", "r²SCAN": 2.51, "PBEsol": 2.29, "RPBE": 2.31, "optB86b-vdW": 2.25}, {"member": "Os", "r²SCAN": 2.26, "PBEsol": 2.08, "RPBE": 2.11, "optB86b-vdW": 2.03}, {"member": "Ir", "note": "A structure with a host atom further away lies about 1.5 eV lower, and isn't counted. Its own record lists a doubt.", "r²SCAN": 0.7, "PBEsol": 0.65, "RPBE": 0.7, "optB86b-vdW": 0.62}, {"member": "Pt", "note": "A structure with a host atom further away lies about 1.2 eV lower, and isn't counted. Its own record lists a doubt.", "r²SCAN": 0.93, "PBEsol": 0.86, "RPBE": 0.88, "optB86b-vdW": 0.82}, {"member": "Au", "note": "A structure with a host atom further away lies about 0.6 eV lower, and isn't counted. Its own record lists a doubt.", "r²SCAN": 1.19, "PBEsol": 1.04, "RPBE": 1.08, "optB86b-vdW": 1.01}], "agreement": {"margin": 0.05, "PBEsol against r²SCAN": {"on_each_member's_sign": {"agree": 32, "disagree": 0}, "on_each_pair's_order": {"agree": 432, "disagree": 9, "too_close_to_tell": 55}, "mean_difference": -0.135, "mean_absolute_difference_as_percent_of_the_mean_size": 10.5, "mean_absolute_difference_in_changes_between_members_as_percent_of_their_mean_size": 17.0}, "RPBE against r²SCAN": {"on_each_member's_sign": {"agree": 32, "disagree": 0}, "on_each_pair's_order": {"agree": 451, "disagree": 2, "too_close_to_tell": 43}, "mean_difference": -0.115, "mean_absolute_difference_as_percent_of_the_mean_size": 8.7, "mean_absolute_difference_in_changes_between_members_as_percent_of_their_mean_size": 9.9}, "optB86b-vdW against r²SCAN": {"on_each_member's_sign": {"agree": 32, "disagree": 0}, "on_each_pair's_order": {"agree": 430, "disagree": 9, "too_close_to_tell": 57}, "mean_difference": -0.152, "mean_absolute_difference_as_percent_of_the_mean_size": 11.9, "mean_absolute_difference_in_changes_between_members_as_percent_of_their_mean_size": 17.4}}}]}